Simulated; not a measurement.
{"film": "amorphous InGaZnO₄", "defect": "one Cl in place of an O", "series": "Cl atoms in place of O in amorphous InGaZnO₄, from site to site", "method": "Plane-wave PAW DFT in our DFT code, at the one k-point (¼, ¼, ¼) and at the film's own fixed lattice. r²SCAN found the structures, with the middle of a smooth cutoff at 330 eV in the searches and then at 540 eV. HSE06, DD-PBE0 and HISS are single points at those structures, at 510 eV. DD-PBE0 has 1/ε∞ = 0.276 of exact exchange, by the film's calculated ε∞, and HISS is a double range-separated hybrid. An even number of electrons was relaxed without spin, and then tested for a lower magnetic state in r²SCAN, but not in the hybrids. \"HSE06, relaxed\" is no single point, but has each structure converged again in HSE06. At each charge DFT relaxed starting structures about the site. Where a first round of those gave a form of the wanted sort, with an even number of electrons, a learned potential proposed more. The lowest form of that sort was taken, which needn't be the lowest in the cell. Where hops were searched, it then settled, step by step, into any lower minimum that it reaches with its charge kept, either over less than 0.2 eV or, if that minimum is no hop away, by a way no higher than its lowest hop. The film wasn't annealed about it. At +1 it's the ion Cl⁻ at the chosen O's site, or within 2.5 Å of it. At −1, r²SCAN searched for a form that traps two further electrons on metals, of which one lies within 4.2 Å of that site or of the ion. Where there is none, or the level (+1/−1) lies over the conduction edge, it's a shallow donor as far as this search shows, and any such trap is at most metastable. Its starts had the ion at or beside its site, so that form and level are for an ion that has had no time to diffuse away. Parting into a neutral vacancy and a distant ion is often lower, and is estimated apart, where both were calculated. That adds the vacancy's formation energy to that of the added ion that is its cell's lowest in r²SCAN, with no interaction or barrier. Charge 0 wasn't searched, since all three traps of one electron that we tested gave it to the band in a larger cell. A hop moves the defect by over 1.5 Å, or changes which anions are bonded to each other. It keeps its charge all the way, and in r²SCAN has a barrier back of at least 0.15 eV. Ways on which the charge leaves for a band weren't aimed at, and don't count. A move of under 2.5 Å counts only if the ion both loses a metal and gains one. Changing places with an O was hardly searched. A hop may only cross the void that it's in, and leaving that can take several times as much, so the lowest doesn't show how mobile it is. Its hops were aimed at places between the film's atoms. Most leave its own site vacant, though an O may move in. Those by way of a second vacancy, which may be far lower, weren't searched. A hop's barrier is r²SCAN's highest saddle over the start, with no zero-point energy or correction for images. Where it has several, those within 0.1 eV of that one were tested too, and some lower ones, as where its prefactor is large. Its rate adds the waiting time over any of them that lengthens the wait by a quarter or more in some method. An untested one may still be the slowest. A rate is along that one way, and counts no time in any minimum but the start. A hop's end may fall further. A single hop may be undone, so these aren't the activation energies of diffusion. Climbing-image nudged elastic bands (NEBs) ran towards the likeliest neighbouring minima. A saddle was sought at each hump, and any that converged was relaxed down both sides, until saddles, or NEBs with no hump, joined the two ends, or a few rounds had run. The lowest hops found are given, with each sort of end in turn. Rates are from harmonic transition-state theory with quantum modes and no thermal expansion, times Skodje and Truhlar's tunnelling factor for a parabolic barrier. A prefactor is one saddle's rate divided by exp(−barrier/kT), so it includes the zero-point energy, which the barrier leaves out. Every method's rate has r²SCAN's prefactor, in which any other mode within 15 cm⁻¹ of zero counts as 15. The modes are the whole cell's, at the lower cutoff. Structures and charges are r²SCAN's. A way that was still unjoined after a few rounds of NEBs was dropped, unless those put it under every joined hop, in which case more were run. In, Ga and Zn count as bonded to O, F or N within 2.65, 2.35 and 2.5 Å, and to Cl within 0.35 more. Two anions are bonded within 2.1 Å, or 2.3 with Cl. A metal's count of O leaves out an added O₂. Its bond to O is broken or made if it passes that length by 0.15 Å on both sides.", "film's_making": "The film is modelled by 8 cubic, periodic and stoichiometric cells of 168 atoms, with no surface and no hydrogen of their own. A learned potential cooled each from a melt, at 10 K/ps from 1,900 to 700 K, at no pressure. r²SCAN relaxed the cells to zero pressure, though a cube keeps a shear stress of about 1 GPa, and aged them: it put a vacancy (neutral, and +2) or a proton at each O, or a hydride beside each metal atom, relaxed, undid that and relaxed again, and kept any form that was over 0.04 eV lower with no O–O or metal–metal bond. A wider search can still find lower ones. A sputtered or ALD film isn't made so, and its structure may differ.", "known_errors": "At 14 sites of seven such defects in two compositions, r²SCAN's search was repeated with about twice the starts and paths. Two, of F and Cl in an O's place, found lower starts and hadn't ended. Of the others' 14 lowest barriers, eight stayed within 0.05 eV, and six fell, by 3 to 23%, so a lower hop is often missed. Converged again in cells four times as large, in r²SCAN at the lower cutoff, 13 barriers moved by 0.06 eV (root mean square; 4% of their mean), and one of them by about 20%. Another, which moves 26 atoms, didn't converge there. At the same structures, 94 r²SCAN barriers, none of them O₂'s, differed in VASP by 0.05 eV (root mean square; 4% of their mean), and the oxide ion's by 9%. Against the RPA at the same structures, 131 barriers of F, Cl, N₂ and the oxide ion differed by 8% in r²SCAN, 4% in HSE06, 5% in DD-PBE0 and 14% in HISS (root mean squares, over their mean of 1.3 eV). These defects' prefactors weren't tested, and nor was the harmonic approximation.", "lab_check": "We know of no measured barrier or rate that is surely this defect's, so these values are unchecked.", "cell": {"atoms": "In24 Ga24 Zn24 O96", "side_Å": 12.92, "film's_density_g/cm³": 5.84}, "site": "cell 8, site 114 (Ga2Zn), an O that was chosen at random, apart from its cell's others", "charges": [{"charge": "+1", "start": {"it_is": "a chloride ion", "its_anions": [{"atom": "Cl", "its_metals_(and_how_many_O_each_has)": "Ga at 2.24 Å (3 O), Zn at 2.35 Å (3 O)", "Bader_charge_e": -0.6}]}, "search": "18 relaxations at neighbouring places, 5 NEBs and 4 saddles, some of which may be the same", "hops": [{"hop": "Cl moves to another place", "its_move_Å": 3.66, "its_metals": {"kept": "Ga", "lost": "Zn", "gained": "In2"}, "from_its_site_at_the_start_and_the_end_Å": [0.5, 3.3], "an_O_ends_within_1_Å_of_where_it_was": false, "saddles_on_the_way": 3, "film's_change": {"furthest_move": "Cl by 3.66 Å", "move_over_0.5_Å": "1 Cl, 5 O, 2 In and 1 Zn", "bonds_broken": "4 In–O and 1 Zn–O", "bonds_made": "2 In–O and 3 Zn–O"}, "saddle": {"its_unstable_mode_moves_most": "Cl", "its_anions": [{"atom": "Cl", "its_metals_(and_how_many_O_each_has)": "Ga at 2.22 Å (4 O), Ga at 2.55 Å (3 O), Zn at 2.56 Å (4 O)", "Bader_charge_e": -0.66}], "atoms_within_3.5_Å_of_the_moving_Cl_xyz": "Cl 0.00 0.00 0.00; Ga -2.21 -0.02 0.21; Ga 2.01 -1.26 -0.94; Zn 1.40 0.30 2.11; O 2.49 -0.63 0.63; O 1.08 -0.80 -2.39; O -1.88 0.66 1.93; O -2.34 0.08 -1.80; O 0.80 2.28 1.76; Ga -1.01 2.25 1.78; Zn -0.81 -1.12 -2.72; O -1.35 2.82 -1.15; O -2.88 -1.68 0.31", "imaginary_wavenumber_cm⁻¹": 92}, "end": {"it_is": "a chloride ion", "its_anions": [{"atom": "Cl", "its_metals_(and_how_many_O_each_has)": "Ga at 2.49 Å (3 O), In at 2.75 Å (5 O), In at 2.86 Å (5 O)", "Bader_charge_e": -0.7}]}, "end_over_the_start_eV": {"r²SCAN": 1.17, "HSE06": 1.12, "DD-PBE0": 1.11, "HISS": 1.1}, "barrier_eV": {"r²SCAN": 2.78, "HSE06": 2.78, "DD-PBE0": 2.78, "HISS": 2.82, "HSE06, relaxed": 2.77}, "barrier's_range_across_methods": {"eV": 0.05, "percent_of_their_mean": 2}, "zero-point_change_eV": 0.0, "rates": {"100 °C": {"prefactor_THz": 14.0, "log10_of_the_rate_per_second": {"r²SCAN": -24.4, "HSE06": -24.3, "DD-PBE0": -24.3, "HISS": -24.9, "HSE06, relaxed": -24.3}, "range_in_decades": 0.6}, "250 °C": {"prefactor_THz": 15.0, "log10_of_the_rate_per_second": {"r²SCAN": -13.6, "HSE06": -13.6, "DD-PBE0": -13.6, "HISS": -14.0, "HSE06, relaxed": -13.5}, "range_in_decades": 0.4}, "400 °C": {"prefactor_THz": 16.0, "log10_of_the_rate_per_second": {"r²SCAN": -7.6, "HSE06": -7.6, "DD-PBE0": -7.6, "HISS": -7.9, "HSE06, relaxed": -7.6}, "range_in_decades": 0.3}}, "notes": ["At the end, relaxing in HSE06 led to another structure, with a move of 1.0 Å, so that has no value."]}], "notes": ["r²SCAN's search also met a minimum 0.50 eV under the start, with the defect 3.4 Å away and 8 of the atoms moved by over 0.5 Å."]}], "note_on_the_runs": "A run of rough relaxations has up to four, with the time of all and the steps of the longest.", "run_times": ["rough r²SCAN relaxations of a search, in our DFT code, 5 runs (168 atoms): 713 to 3,292 s each on 4 vCPUs (AMD EPYC, Intel Xeon).", "rough r²SCAN bands, with their saddles and descents, in our DFT code, 5 runs (168 atoms): 376 to 3,649 s each on 4 vCPUs (AMD EPYC, Intel Xeon).", "r²SCAN saddle search and single point, in our DFT code (168 atoms): 622 s on 8 vCPUs (Intel Xeon).", "single points in HSE06, DD-PBE0, HISS, with the search for lower states, in our DFT code, 2 runs (168 atoms): 43 to 52 s each on one H100.", "HSE06 saddle search and single point, in our DFT code (168 atoms): 32 s on one H100.", "r²SCAN relaxation and single point, in our DFT code (168 atoms): 521 s on 8 vCPUs (Intel Xeon).", "HSE06 relaxation and single point, in our DFT code (168 atoms): 26 s on one H100.", "the whole cell's rough r²SCAN force constants, by finite differences, in our DFT code, 2 runs (168 atoms): 184 to 197 s each on one H100."]}